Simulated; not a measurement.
{"reaction": "ScCl3 + SiH3N(CH3)2 → Sc(N(CH3)2)Cl2 + SiH3Cl", "what": "Exchange of ligands in the gas: Cl on Sc changes places with N(CH3)2 on the Si of SiH3N(CH3)2.", "about": "One reaction of two uncharged molecules in the gas. The first is a precursor for atomic layer or chemical vapour deposition, a fragment of one or the product of its earlier exchanges, and the other a co-reactant, etchant, by-product or radical that it may meet. Such reactions run where doses overlap, and are only analogues of those on a surface. The reaction was listed by rule, so the same pair may react faster in another way, and its molecules may never have been made. Each is taken as a monomer, though some, such as BH3 and many of Al's, dimerise. Formulas show which atoms are joined, and no multiple bonds.", "method": {"program": "PySCF 2.15.1, in Gaussian basis sets with density fitting. Elements beyond Kr have scalar-relativistic core potentials, and lighter ones no relativity.", "search": "The learned potential OrbMol-v2 searched each molecule's shapes, conformers and spins. It sought the path from random guesses with the bonds half made, and by drawing the free molecules together, and followed each saddle down on both sides. Isomers of one complex are taken to interconvert freely.", "structures": "The lowest few forms of each molecule and the lowest path's saddles were relaxed in ωB97X-D3(BJ), in def2-TZVP with def2-SVP on C and H. So were that path's intermediates, and the reactants' complex and the deepest one where the potential binds them by over 34 kJ/mol, in one whole spin. That functional also gave the harmonic vibrations (by finite differences), the dipoles, the Mayer bond orders and the Hirshfeld charges, whose free atoms are spherical, spin-restricted Hartree–Fock ones.", "energies": "Single points on those structures in def2-TZVPD, with no counterpoise correction. ωB97M-V is the main method, and each molecule has the spin that is lowest in it. Open shells are unrestricted, and so is a singlet saddle, pair's complex or molecule with a partly filled d shell, where ωB97X-D3(BJ) finds that lower. Those states were tested for stability only in that functional, from which the others start. The d⁰ molecules of Cr, Ru and Os were tested too, unless a doubt says otherwise, but are taken as open shells only where all four functionals prefer that by 8 kJ/mol or more, since exact exchange favours it. Other singlet molecules are restricted and untested. r²SCAN has no exact exchange, and usually puts barriers too low. Spin–orbit coupling is left out, but for the levels of free O, OH and halogen atoms, which are from separate first-order PBE0 runs in our DFT code.", "CCSD(T)": "On restricted Hartree–Fock orbitals with a frozen core, in def2-TZVPP, plus MP2's change on going to def2-QZVPP. It isn't extrapolated to a complete basis. Transition metals' outer s and p shells, and the d shells of Ga to Br and In to I, are correlated in these valence bases with no counterpoise correction, which overbinds their saddles and complexes (by up to 26 kJ/mol, or 39%, in a few tests in MP2).", "thermal_terms": "Ideal gases at 1 bar, of rigid rotors with unscaled harmonic vibrations, each in one conformer. The entropy of modes under about 100 cm⁻¹ is damped by Grimme's formula. All the methods share these terms.", "rates": "Transition-state theory from the free reactants over each saddle, with Eckart's tunnelling. That is in series with their meeting, as hard spheres 5 Å across, and with the products' parting, by detailed balance with such a meeting (or for a single product, with its falling apart at kT/h). They're forward rates, in the limit of high pressure, with any complex in a steady state. An error of 10 kJ/mol changes one eightfold at 300 °C. The shared entropies' error can be tenfold too, and isn't in the spread."}, "known_errors": ["Against measurements on small molecules, ωB97M-V missed three of our five marks. Its reaction enthalpies are off by 7 kJ/mol on average (8%) in 27 cases with no transition metal, which passed, and by 20 (24%) in 14 with one, which missed. Its 16 rates of abstraction are off threefold on average, which passed. Its 12 other rates are off twentyfold, and their changes between like cases by 106%, which missed. The worst are its only two of transition metals: Ti(NMe2)4 with NH3 is ten million times too slow, for no known reason, and Fe(CO)4 with H2, which changes spin, 20,000 times too fast. Its 20 activation energies are off by 7 kJ/mol (42%), which missed. In that order CCSD(T), which lacks that Ti case, is off by 6%, 16%, elevenfold, eightfold and 21%. Four more cases have no calculated rate. Nearly all the rates are of silanes and germanes, and none is of Mo, W, Ru, Rh or Ir, nor of an exchange between centres, a silylation, an addition to an oxo or a transfer of O.", "In 47 random cases with a rate, most of them small, a separate search from other random starts gave one over ten times higher in 1 (2%), by 300,000 times, and over ten times lower in 2.", "DFT refines only the potential's lowest saddle for a stage, unless that fails. "], "molecules": {"ScCl3": {"spin": "singlet", "reacting_bonds": ["Sc–Cl 2.27 Å, order 1.09"], "charges_e": ["Sc +0.70"], "dipole_D": 0.01, "symmetry_number": 6}, "SiH3N(CH3)2": {"spin": "singlet", "reacting_bonds": ["Si–N 1.72 Å, order 1.11"], "charges_e": ["Si +0.34"], "dipole_D": 1.06, "symmetry_number": 1}, "Sc(N(CH3)2)Cl2": {"spin": "singlet", "reacting_bonds": ["Sc–N 1.93 Å, order 1.08"], "charges_e": ["Sc +0.68"], "dipole_D": 3.51, "symmetry_number": 2}, "SiH3Cl": {"spin": "singlet", "reacting_bonds": ["Si–Cl 2.05 Å, order 1.13"], "charges_e": ["Si +0.34"], "dipole_D": 1.34, "symmetry_number": 3}}, "reaction_enthalpy_at_298_K_kJ_mol": {"ωB97M-V": 39.2, "PW6B95-D3(BJ)": 37.2, "PBE0-D3(BJ)": 35.8, "r²SCAN-D4": 35.9, "CCSD(T)": 39.0, "range": "3.4 kJ/mol, 9% of their mean size", "signs": "agree"}, "of_which_zero_point_kJ_mol": -1.5, "reaction_entropy_at_298_K_J_mol_K": -7.4, "ωB97M-V_reaction_free_energy_at_1_bar_kJ_mol": {"100 °C": 42.2, "200 °C": 43.3, "300 °C": 44.4, "400 °C": 45.6}, "paths": [{"whole_spin": "singlet", "tries": 64, "path": "The lowest found. A lower one may exist.", "stages": [{"no_barrier": "On the potential the free products can fall together into the reactants' complex with no barrier. ωB97X-D3(BJ) single points at 21 places on that approach, from +2 to -224 kJ/mol over those molecules in their lowest spins, show none over 4 kJ/mol, though one between two of them wouldn't show, and that functional and basis tend to bind more than ωB97M-V does."}], "lowest_complexes_found": [{"what": "the reactants' complex", "enthalpy_over_the_free_reactants_at_298_K_kJ_mol": {"ωB97M-V": -154.0, "PW6B95-D3(BJ)": -149.7, "PBE0-D3(BJ)": -151.1, "r²SCAN-D4": -148.9, "range": "5.1 kJ/mol, 3% of their mean size", "signs": "agree"}, "entropy_at_298_K_J_mol_K": -172.6, "parting": ["Sc–Cl 2.30 Å, order 1.00", "Si–N 1.80 Å, order 0.84"], "forming": ["Sc–N 2.22 Å, order 0.43", "Si–Cl 3.50 Å, order 0.03"], "charge_on_the_first_reactants_atoms_e": -0.33}]}], "rates": {"no_saddle": "The methods enter only by the reaction's free energy, so their agreement says nothing of the rate's error.", "°C": [100, 200, 300, 400], "log10_rate_constant_cm3_per_molecule_and_s": {"ωB97M-V": [-15.4, -14.2, -13.4, -12.9], "PW6B95-D3(BJ)": [-15.1, -14.0, -13.3, -12.7], "PBE0-D3(BJ)": [-14.9, -13.8, -13.1, -12.6], "r²SCAN-D4": [-14.9, -13.9, -13.1, -12.6], "CCSD(T)": [-15.4, -14.2, -13.4, -12.9], "range": [0.5, 0.4, 0.3, 0.3]}, "ωB97M-V_log10_chance_per_collision": [-5.9, -4.8, -4.0, -3.5], "ωB97M-V_limited_at_300_°C_by": "the products' parting, so this is only a ceiling, and the need to line up can make the real rate far lower"}, "doubts": ["Some of these results are doubtful; see the notes after them."], "notes_on_the_results": {"doubts": ["At 100 °C and 1 bar a complex's free energy in ωB97M-V is 89 kJ/mol under both the free reactants' and the products'. So once collisions have cooled it the pair can be held there, and the products may come far more slowly than this rate, which counts only free reactants."]}, "run_times": ["search over shapes, conformers and spins, with the learned potential OrbMol-v2, 4 runs (4 to 13 atoms): 12 to 21 s each on 4 vCPUs (AMD EPYC).", "ωB97X-D3(BJ) relaxations and vibrations, and single points in four functionals, in PySCF, 2 runs (4 to 12 atoms): 77 to 340 s each on 8 vCPUs (AMD EPYC).", "ωB97X-D3(BJ) relaxations and vibrations, and single points in four functionals, in PySCF, 2 runs (5 to 13 atoms): 37 to 245 s each on 4 vCPUs (AMD EPYC).", "search for a reaction's path, with the learned potential OrbMol-v2 (17 atoms): 391 s on 16 vCPUs (AMD EPYC).", "ωB97X-D3(BJ) single points along a path, in PySCF (17 atoms): 377 s on 8 vCPUs (AMD EPYC).", "ωB97X-D3(BJ) relaxation of a complex, its vibrations, and single points in four functionals, in PySCF (17 atoms): 2,890 s on 8 vCPUs (AMD EPYC).", "CCSD(T) in a triple-zeta basis, and MP2 in that and a quadruple-zeta one, in PySCF, 2 runs (4 to 13 atoms): 182 to 349 s each on 8 vCPUs (AMD EPYC).", "CCSD(T) in a triple-zeta basis, and MP2 in that and a quadruple-zeta one, in PySCF (12 atoms): 1,487 s on 16 vCPUs (AMD EPYC).", "CCSD(T) in a triple-zeta basis, and MP2 in that and a quadruple-zeta one, in PySCF (5 atoms): 24 s on 4 vCPUs (AMD EPYC)."]}